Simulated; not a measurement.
{"series": "Wet etching by F⁻, with 3 further water molecules: Ge(GeH₃)–H, with H or OH on the centre", "what_changes": "the number of OH groups on the centre", "about": "These values are gathered from the members' own records, and the series may have further members that aren't given here. A pair of members is compared in the methods that have both. The methods disagree on it if two put it in opposite orders, each by more than any stated margin, and it's otherwise too close to tell if one is within that margin. Signs are counted likewise. A percentage is null where the mean size is within the margin. Agreement between methods doesn't show that they're right.", "quantities": [{"quantity": "the free-energy barrier at 25 °C, in kJ/mol, as the largest rise from the separate reactants, their complex or an intermediate", "methods_and_checks": ["Each cluster is a free molecule, whose name gives the bond that breaks after a dash, or as atoms 1 and 2 of its SMILES, and one step's rate isn't a film's etch rate. The functionals' values are def2-TZVPD single points by PySCF 2.15.1, in SMD water unless another continuum is named, on B3LYP-D4's structures, which a learned potential proposed, and with B3LYP-D4's vibrations. Any CCSD(T) is Psi4 1.11's DLPNO, with MP2's correction to the basis limit and ωB97M-V's solvation. The separate reactants are the cluster alone, and the etchant with its waters, each at 1 mol/L but for water, which is pure. Every method's barrier is along the path whose top is the lowest found by ωB97M-V, though it may start from a minimum beside that path, and every method's highest free energy is on that same path, which needn't be the lowest by the other methods. These calculations missed their check against measurements. ωB97M-V's barriers are 13 kJ/mol (17%) off on average for molecules in water, and order 49 of 53 clearly different pairs rightly, but its differences are about as far off as the measured ones are large. Against films' etch rates it's 27 kJ/mol (30%) off for Si, Ge and their compounds, and 44 (54%) too low for metals' oxides. It orders only 24 of 35 clear pairs of films rightly, and wrongly makes nitride faster than silica in dilute HF, and Ge slower than Si in H₂O₂."], "members": [{"member": "GeH₂(GeH₃)–H", "note": "Direct.", "ωB97M-V": 175.7, "PBE0-D3(BJ)": 166.9, "r²SCAN-D4": 157.3, "LC-ωPBE-D3(BJ)": 180.3, "CCSD(T)": 191.7, "ωB97M-V in C-PCM": 174.5}, {"member": "GeH(GeH₃)(OH)–H", "note": "Associative. Its record lists a doubt.", "ωB97M-V": 145.8, "PBE0-D3(BJ)": 144.0, "r²SCAN-D4": 135.6, "LC-ωPBE-D3(BJ)": 156.3, "ωB97M-V in C-PCM": 140.7}, {"member": "Ge(GeH₃)(OH)₂–H", "note": "Associative.", "ωB97M-V": 146.3, "PBE0-D3(BJ)": 137.0, "r²SCAN-D4": 122.4, "LC-ωPBE-D3(BJ)": 154.1, "ωB97M-V in C-PCM": 138.6}], "agreement": {"margin": 4.0, "all methods": {"on_each_member's_sign": {"agree": 3, "disagree": 0}, "on_each_pair's_order": {"agree": 2, "disagree": 0, "too_close_to_tell": 1}}, "PBE0-D3(BJ) against ωB97M-V": {"on_each_member's_sign": {"agree": 3, "disagree": 0}, "on_each_pair's_order": {"agree": 2, "disagree": 0, "too_close_to_tell": 1}, "mean_difference": -6.63, "mean_absolute_difference_as_percent_of_the_mean_size": 4.3, "mean_absolute_difference_in_changes_between_members_as_percent_of_their_mean_size": 25.1}, "r²SCAN-D4 against ωB97M-V": {"on_each_member's_sign": {"agree": 3, "disagree": 0}, "on_each_pair's_order": {"agree": 2, "disagree": 0, "too_close_to_tell": 1}, "mean_difference": -17.5, "mean_absolute_difference_as_percent_of_the_mean_size": 11.2, "mean_absolute_difference_in_changes_between_members_as_percent_of_their_mean_size": 45.8}, "LC-ωPBE-D3(BJ) against ωB97M-V": {"on_each_member's_sign": {"agree": 3, "disagree": 0}, "on_each_pair's_order": {"agree": 2, "disagree": 0, "too_close_to_tell": 1}, "mean_difference": 7.63, "mean_absolute_difference_as_percent_of_the_mean_size": 4.9, "mean_absolute_difference_in_changes_between_members_as_percent_of_their_mean_size": 19.7}, "ωB97M-V in C-PCM against ωB97M-V": {"on_each_member's_sign": {"agree": 3, "disagree": 0}, "on_each_pair's_order": {"agree": 2, "disagree": 0, "too_close_to_tell": 1}, "mean_difference": -4.67, "mean_absolute_difference_as_percent_of_the_mean_size": 3.0, "mean_absolute_difference_in_changes_between_members_as_percent_of_their_mean_size": 21.7}}}, {"quantity": "the path's highest free energy above the separate reactants at 25 °C, in kJ/mol", "methods_and_checks": ["Each cluster is a free molecule, whose name gives the bond that breaks after a dash, or as atoms 1 and 2 of its SMILES, and one step's rate isn't a film's etch rate. The functionals' values are def2-TZVPD single points by PySCF 2.15.1, in SMD water unless another continuum is named, on B3LYP-D4's structures, which a learned potential proposed, and with B3LYP-D4's vibrations. Any CCSD(T) is Psi4 1.11's DLPNO, with MP2's correction to the basis limit and ωB97M-V's solvation. The separate reactants are the cluster alone, and the etchant with its waters, each at 1 mol/L but for water, which is pure. Every method's barrier is along the path whose top is the lowest found by ωB97M-V, though it may start from a minimum beside that path, and every method's highest free energy is on that same path, which needn't be the lowest by the other methods. These calculations missed their check against measurements. ωB97M-V's barriers are 13 kJ/mol (17%) off on average for molecules in water, and order 49 of 53 clearly different pairs rightly, but its differences are about as far off as the measured ones are large. Against films' etch rates it's 27 kJ/mol (30%) off for Si, Ge and their compounds, and 44 (54%) too low for metals' oxides. It orders only 24 of 35 clear pairs of films rightly, and wrongly makes nitride faster than silica in dilute HF, and Ge slower than Si in H₂O₂."], "members": [{"member": "GeH₂(GeH₃)–H", "ωB97M-V": 175.7, "PBE0-D3(BJ)": 166.9, "r²SCAN-D4": 157.3, "LC-ωPBE-D3(BJ)": 180.3, "CCSD(T)": 191.7, "ωB97M-V in C-PCM": 174.5}, {"member": "GeH(GeH₃)(OH)–H", "ωB97M-V": 145.8, "PBE0-D3(BJ)": 144.0, "r²SCAN-D4": 135.6, "LC-ωPBE-D3(BJ)": 156.3, "ωB97M-V in C-PCM": 140.7}, {"member": "Ge(GeH₃)(OH)₂–H", "ωB97M-V": 146.3, "PBE0-D3(BJ)": 137.0, "r²SCAN-D4": 122.4, "LC-ωPBE-D3(BJ)": 154.1, "ωB97M-V in C-PCM": 138.6}], "agreement": {"margin": 4.0, "all methods": {"on_each_member's_sign": {"agree": 3, "disagree": 0}, "on_each_pair's_order": {"agree": 2, "disagree": 0, "too_close_to_tell": 1}}, "PBE0-D3(BJ) against ωB97M-V": {"on_each_member's_sign": {"agree": 3, "disagree": 0}, "on_each_pair's_order": {"agree": 2, "disagree": 0, "too_close_to_tell": 1}, "mean_difference": -6.63, "mean_absolute_difference_as_percent_of_the_mean_size": 4.3, "mean_absolute_difference_in_changes_between_members_as_percent_of_their_mean_size": 25.1}, "r²SCAN-D4 against ωB97M-V": {"on_each_member's_sign": {"agree": 3, "disagree": 0}, "on_each_pair's_order": {"agree": 2, "disagree": 0, "too_close_to_tell": 1}, "mean_difference": -17.5, "mean_absolute_difference_as_percent_of_the_mean_size": 11.2, "mean_absolute_difference_in_changes_between_members_as_percent_of_their_mean_size": 45.8}, "LC-ωPBE-D3(BJ) against ωB97M-V": {"on_each_member's_sign": {"agree": 3, "disagree": 0}, "on_each_pair's_order": {"agree": 2, "disagree": 0, "too_close_to_tell": 1}, "mean_difference": 7.63, "mean_absolute_difference_as_percent_of_the_mean_size": 4.9, "mean_absolute_difference_in_changes_between_members_as_percent_of_their_mean_size": 19.7}, "ωB97M-V in C-PCM against ωB97M-V": {"on_each_member's_sign": {"agree": 3, "disagree": 0}, "on_each_pair's_order": {"agree": 2, "disagree": 0, "too_close_to_tell": 1}, "mean_difference": -4.67, "mean_absolute_difference_as_percent_of_the_mean_size": 3.0, "mean_absolute_difference_in_changes_between_members_as_percent_of_their_mean_size": 21.7}}}]}